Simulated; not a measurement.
{"formula": "La6TiGe2S14", "space_group": "P3", "property": "surface energy and band edges", "of": {"face": "(1 0 -1 0)", "terminations": ["half a plane of S, with S at 0.60 Å and La at 1.11 Å beneath it as cut", "half a plane of S, with S at 0.38 Å beneath it as cut"]}, "method": {"name": "r²SCAN on a slab", "program": "dft"}, "notes": ["The cut leaves half of one plane on each side, and a face that ends in a whole plane can have very different values.", "The cut breaks 12.3 La–S (2.94 to 3.11 Å) and 0.8 Ge–S (2.23 Å) bonds per nm², for the two new faces together.", "The slab's two sides differ, so its energy and stress are their means, and any pair of numbers is in the order of the terminations.", "The slab is bare and stoichiometric. A learned potential (PET-OMat) chose its cut.", "The remaining notes are on the crystal's structure and ground state.", "r²SCAN can choose the wrong magnetic order, or give one to a crystal that really has none."], "caution": "Some of these results are doubtful; see the notes after them.", "values": {"mean_surface_energy_J_per_m2": null, "ionisation_energy_eV": null, "electron_affinity_eV": null}, "structure": {"cell": {"a": 10.375, "c": 5.858}, "sites": [["La", "3d", 0.1257, 0.3569, 0], ["La", "3d", 0.3558, 0.2299, 0.5042], ["Ti", "1a", 0, 0, 0.2345], ["Ge", "1b", "1/3", "2/3", 0.5814], ["Ge", "1c", "2/3", "1/3", 0.0895], ["S", "1b", "1/3", "2/3", 0.2095], ["S", "1c", "2/3", "1/3", 0.7173], ["S", "3d", 0.0865, 0.2417, 0.4707], ["S", "3d", 0.1083, 0.5877, 0.7297], ["S", "3d", 0.2417, 0.158, 0.001], ["S", "3d", 0.522, 0.1081, 0.2365]], "relaxed_in": "r²SCAN", "starting_structure": "a guess, made by putting other elements into another crystal's structure, and relaxing or resizing it with learned potentials", "slab": {"atoms": 138, "thickness_A": 27.0, "surface_cell": {"a": 10.37, "b": 11.72, "gamma": 90.0}}}, "ground_state": {"method": "r²SCAN", "program": "dft", "energy_above_hull_meV_per_atom": 0, "magnetic_order": "antiferromagnetic"}, "notes_on_the_results": {"notes": ["Those differ slightly, which adds to the error of any difference between the runs, and can by itself fail a check.", "As cut, the slab has an electric field inside, from a polar cut or from charge that passes between its sides, and it wasn't relaxed. Another termination of this face needn't have one. Such a field tilts a slab's levels, and makes its energy depend on its thickness. So its figures are unreliable, and none is given as a value.", "The remaining notes are on the crystal's structure and ground state.", "Without a U, the gap in r²SCAN of a compound with moments on an open d shell can be several times too narrow."], "on_the_method": {"known_error": "None applies, since it gives no value."}}, "run_times": {"this_property": ["The learned potential PET-OMat, first guess at the structure, which DFT may not use (46 atoms): 14 s on 4 vCPUs (AMD EPYC).", "The learned potential PET-OMat, screening and relaxations of candidate slabs, 5 runs: from 10 s (at most 96 atoms) to 7.9 min (at most 200 atoms, 7 faces) on 16 vCPUs (AMD EPYC), summing to 15 min.", "r²SCAN single point, 3 runs (spin-polarised, cell with vacuum): from 70 s (46 atoms, 4 k-points) to 15 min (92 atoms, 9 k-points) on 16 vCPUs (AMD EPYC), summing to 22 min.", "r²SCAN single point, 2 runs (92 atoms, 36 k-points, spin-polarised, cell with vacuum): 25 to 27 min each on 32 vCPUs (AMD EPYC).", "r²SCAN single point, 11 runs (spin-polarised): from 30 s (46 atoms, 3×3×3 k-mesh) to 7.7 min (138 atoms, 9 k-points, cell with vacuum) on 16 vCPUs (AMD EPYC), summing to 29 min.", "r²SCAN single point, 14 runs (spin-polarised): from 3.0 min (46 atoms, 240 k-points) to 84 min (230 atoms, 18 k-points, cell with vacuum) on 32 vCPUs, summing to 8.6 h.", "r²SCAN relaxation in a fixed cell, 4 runs (spin-polarised, cell with vacuum): from 12 min (46 atoms, 16 k-points, 5 steps) to 84 min (92 atoms, 16 k-points, 8 steps) on 16 vCPUs (AMD EPYC), summing to 2.1 h.", "r²SCAN relaxation in a fixed cell (184 atoms, 6 k-points, spin-polarised, cell with vacuum, 9 steps): 8.1 h on 32 vCPUs (AMD EPYC).", "HSE06 single point with band energies (46 atoms, 9 k-points, bands at 2 k-points, spin-polarised): 2.5 min on 32 vCPUs (AMD EPYC).", "r²SCAN single point with band energies, 3 runs (spin-polarised): from 14 s (46 atoms, 9 k-points, bands at 1 k-point) to 15 min (138 atoms, 9 k-points, bands at 14 k-points, cell with vacuum) on 16 vCPUs (AMD EPYC), summing to 16 min.", "r²SCAN single point with band energies, 2 runs (spin-polarised, cell with vacuum): 68 min (230 atoms, 18 k-points, bands at 10 k-points) and 86 min (184 atoms, 24 k-points, bands at 14 k-points) on 32 vCPUs (Intel Xeon).", "HSE06 single point, 3 runs (4 k-points, spin-polarised, cell with vacuum): from 7.9 min (46 atoms) to 32 min (92 atoms) on 16 vCPUs (AMD EPYC), summing to 57 min.", "r²SCAN relaxation in a fixed cell, 3 runs (92 atoms, 6 k-points, spin-polarised, cell with vacuum): from 2.1 min (5 steps) to 10 min (8 steps) on 16 vCPUs (AMD EPYC), summing to 22 min.", "r²SCAN relaxation in a fixed cell, 6 runs (spin-polarised, cell with vacuum): from 5.8 min (138 atoms, 6 k-points, 5 steps) to 2.0 h (230 atoms, 8 k-points, 16 steps) on 32 vCPUs, summing to 4.0 h.", "Together these used 851 vCPU-hours.", "These runs were for 6 cuts of its faces together."]}}